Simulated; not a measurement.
{"material": "C2/c Cu₆Sn₅(110) on I4/m Ga₂Te₅(101)", "family": "metals on semiconductors and insulators", "design": {"substrate": "Ga2Te5", "film": "Cu6Sn5", "fit": 1}, "method": "One abrupt interface between two stoichiometric slabs in vacuum, at 0 K, with the film strained to the substrate. Indices are on the axes of each space group's standard setting. Each crystal was relaxed beforehand in r²SCAN+rVV10 in VASP. The learned potential PET-MAD ranked its faces and endings, and with D3 chose the arrangement, and but for magnetic metals and some other magnets set the film's thinning and inner displacements and each slab's far face, which DFT holds as they are. r²SCAN+rVV10 in our DFT code (PAW, 480 eV, dipole correction) relaxed up to 6 Å on each side of the interface, and the same atoms of each slab alone, for up to three pairs of endings. The values are those of the pair with the highest work of separation less the cost of its two cuts, which is the potential's. That pair's bare film is then compared, by its shape, with a table, made once beforehand, of the substrates that this library's calculations relaxed for the same cut of its face. Here the most like of them lies clearly above the lowest in a cell that tiles this one, of those with no more paired anions. So the film is also started from that lowest slab, strained to fit, and relaxed and run in the same way as the search's. It ends 0.16 J/m² lower, so the work of separation, the film's bare levels and the dipole are that film's. Band edges are those of the unstrained bulk crystals in HSE06, plus any spin–orbit shift, lined up by the atoms' potentials in each slab's middle, and followed to the interface along any field there. The spin–orbit shifts of Ga₂Te₅ are HSE06's own, on that build. They're how far the whole zone's edges move, against the mean potential, when the coupling is turned on.", "check_against_measurements": {"summary": "The barriers were compared with published measurements on 249 pairs, whatever face was measured and with a pair's two barriers related by its measured gap, and were 0.45 eV off for electrons and 0.53 for holes (root mean square), with the largest misses on wide gaps. Their differences between two substrates under one metal beat predicting none, though for electrons only narrowly without the gaps of over 5 eV, but those between two metals on one substrate didn't: they were 0.44 eV off against 0.38, though 70% of those measured at 0.2 eV or more had the right sign. The works were compared with those of 62 pairs, mostly from liquid drops on ceramics or glass and then raised by 28% (the median by which the solid metals' calculated surface energies exceed their liquids' measured surface tensions), and were 0.76 J/m² too high on average, most of all on nitrides, SiC and diamond, and their differences were worse than predicting none (1.04 against 0.54 J/m²). The dipole is unchecked. Where two metals' barriers were calculated to differ by 0.65 eV or more, the measured difference was typically a third of that, so a ranking of metals is the calculation's, and may not hold in real contacts. The 25 electron barriers that were calculated at 0.6 eV or less, with 1.5 eV or more for holes, were 0.5 eV too low on average. About a fifth of the library was added after this comparison: most of its magnets, ordered alloys and semimetals, every crystal of over 24 atoms, and those with Pr, Nd or a noble gas. Eleven electron barriers with those metals, seven of them Cr's, were then 0.77 eV off, or 0.43 without Cr on BN, which was 2.2 eV too low. Three more were stopped unfinished.", "properties": {"electron barrier": {"bar": "missed, with an error in a change of substrate of 0.63 eV, against a bar of 0.40 and 1.31 for predicting no change", "least_change_taken_as_resolved": "0.65 eV"}, "hole barrier": {"bar": "missed, with an error in a change of substrate of 0.80 eV, against a bar of 0.40 and 1.71 for predicting no change", "least_change_taken_as_resolved": "0.8 eV"}}, "failed": {"a barrier's change between two metals on one substrate": "an error of 0.44 eV, against a bar of 0.40 and 0.38 for predicting no change", "work of separation": "an error in a change of 1.04 J/m², against a bar of 0.45 and 0.54 for predicting no change"}}, "known_limit": "Against measurements of liquid metals on crystals with a gap, this method's works of separation did worse than predicting no change. They are those of ideal, clean faces, and can be many times the measured ones, above all on diamond, SiC and nitrides.", "warnings": ["Nothing tests how far the two crystals would react in time, or whether this interface could be grown. Other faces, endings or oxygen contents can give very different values."], "caution": "Some of these results are doubtful; see the notes after them.", "substrate": {"formula": "Ga2Te5", "space_group": "I4/m", "lattice_lengths_A": [8.016, 8.016, 6.861], "face": "(101)", "cells_in_the_ending": 1, "outer_planes_before_relaxing": "Te, Ga at 0.4 Å, Te at 0.8 Å, Te at 1.7 Å", "on_the_relaxed_bare_face": "each element's outermost atom lies at a depth of 0.0 Å for Te and 1.5 Å for Ga", "hse06_gap_eV": 1.44, "r2scan_rvv10_gap_without_spin_orbit_coupling_eV": 1.18, "spin_orbit_coupling_included": true, "bare_ionisation_energy_eV": 5.45, "bare_electron_affinity_eV": 4.01}, "film": {"formula": "Cu6Sn5", "space_group": "C2/c", "lattice_lengths_A": [10.944, 7.237, 9.824], "face": "(110)", "cells_in_the_ending": 1, "outer_planes_before_relaxing": "Cu₂, Sn at 0.3 Å, Cu₂Sn₂ at 1.3 Å, Cu at 1.6 Å", "on_the_relaxed_bare_face": "each element's outermost atom lies at a depth of 0.0 Å for Sn and 1.0 Å for Cu", "note": "The lattice lengths are the unstrained crystal's, and the bare levels the strained film's.", "bare_work_function_eV": 4.44}, "fit": "2 cells of Cu₆Sn₅(110) on 3 of Ga₂Te₅(101), with [1-10] along [1-1-1], in 126.9 Å² and 193 atoms; the film is strained by +3.0% and −3.7% in the plane and +0.6% along its normal", "values": {"electron_barrier_eV": 0.65, "hole_barrier_eV": 0.79, "work_of_separation_J_per_m2": 0.8, "shortest_distance_across_A": 2.46, "interface_dipole_eV": -0.22}, "standard_errors": {}, "definitions": {"electron_barrier_eV": "The substrate's conduction edge less the Fermi level.", "hole_barrier_eV": "The Fermi level less the substrate's valence edge.", "work_of_separation_J_per_m2": "The energy to part the interface into two relaxed slabs, with the film still strained.", "shortest_distance_across_A": "The shortest distance between an atom of the substrate and one of the film.", "interface_dipole_eV": "How far joining raises the film's levels against the substrate's, from where a common vacuum level puts them."}, "search": ["the learned potential PET-MAD, with D3's dispersion, relaxed 48 placings of 3 pairs of endings, and has a work of separation of 1.08 J/m² for this one, against its own bare slabs", "Ga₂Te₅ ends, before relaxing and in one cell of its face, in Te, Ga at 0.4 Å, Te at 0.8 Å, Te at 1.7 Å", "Cu₆Sn₅ ends, before relaxing and in one cell of its face, in Cu₂, Sn at 0.3 Å, Cu₂Sn₂ at 1.3 Å, Cu at 1.6 Å"], "other_endings": ["with Cu₆Sn₅ ending in CuSn, Cu₂Sn₂ at 1.0 Å, Cu at 1.3 Å, Sn at 1.9 Å (the cut goes through a plane of Cu₂Sn, and leaves it partly filled, with CuSn), the search's own cells rank 0.13 J/m² behind in the same DFT, and that pair was taken no further", "with Cu₆Sn₅ ending in Sn, CuSn at 0.7 Å, CuSn at 1.1 Å, Cu₂Sn₂ at 2.1 Å, the search's own cells rank 0.24 J/m² behind in the same DFT, and that pair was taken no further"], "bonding": "shortest distance across 2.46 Å (Cu–Ga, the film's atom first); contacts within 1.17 times their covalent radii and 0.7 Å of both atoms' shortest: Cu–Ga 2.4 per nm² at 2.46–2.53 Å, Cu–Te 7.1 per nm² at 2.56–2.90 Å, Sn–Ga 1.6 per nm² at 2.81–2.88 Å, Sn–Te 3.2 per nm² at 3.03–3.24 Å", "structure": {"cell_A": [[6.626, 0.0, 0.0], [-1.297, 19.149, 0.0], [0.0, 0.0, 50.4]], "symbols": "Te Ga Te Te Te Ga Te Te Ga Te Te Te Ga Te Te Ga Te Te Te Ga Te Te Ga Te Te Te Ga Te Te Ga Te Te Te Ga Te Te Ga Te Te Te Ga Te Te Ga Te Te Te Ga Te Te Ga Te Te Te Ga Te Te Ga Te Te Te Ga Te Te Ga Te Te Te Ga Te Te Ga Te Te Te Ga Te Te Ga Te Te Te Ga Te Te Ga Te Te Te Ga Te Te Ga Te Te Te Ga Te Te Ga Te Te Te Ga Te Sn Sn Cu Cu Sn Sn Sn Cu Cu Cu Sn Cu Cu Sn Cu Cu Cu Sn Sn Sn Cu Cu Sn Sn Cu Cu Sn Sn Sn Cu Cu Cu Sn Cu Cu Sn Cu Cu Cu Sn Sn Sn Cu Cu Sn Sn Cu Cu Sn Sn Sn Cu Cu Cu Sn Cu Cu Sn Cu Cu Cu Sn Sn Sn Cu Cu Sn Sn Cu Cu Sn Sn Sn Cu Cu Cu Sn Cu Cu Sn Cu Cu Cu Sn Sn Sn Cu Cu", "substrate_atoms": 105, "positions_from_the_learned_potential_A": [[3.45, 4.49, 6.55], [2.31, 2.76, 7.99], [-0.08, 1.8, 7.54], [5.63, 4.57, 8.35], [3.33, 0.95, 9.58], [0.71, 0.62, 9.8], [1.69, 4.56, 10.21], [6.38, 1.68, 12.05], [0.72, 5.58, 12.46], [4.73, 5.31, 12.8], [2.26, 1.71, 13.76], [1.55, 4.5, 14.73], [5.57, 4.23, 15.07], [4.75, 1.75, 15.48], [4.61, 5.36, 17.26], [3.79, 2.88, 17.67], [1.18, 2.61, 18.01], [0.48, 5.4, 18.98], [4.63, 1.8, 19.94], [2.02, 1.53, 20.28], [2.98, 5.43, 20.7], [1.05, 2.67, 22.47], [0.24, 0.18, 22.89], [6.03, 6.29, 23.22], [3.55, 2.7, 24.19], [2.85, 5.49, 25.16], [0.24, 5.22, 25.49], [6.05, 2.73, 25.91], [5.8, 6.32, 27.66], [4.97, 3.79, 28.13], [2.36, 3.45, 28.57], [6.57, 0.09, 29.55], [5.7, 2.9, 30.57], [2.93, 2.91, 31.35], [2.58, 0.14, 31.04], [5.23, 10.87, 6.55], [4.09, 9.14, 7.99], [1.7, 8.18, 7.54], [0.78, 10.95, 8.35], [5.1, 7.33, 9.58], [2.49, 7.0, 9.8], [3.46, 10.94, 10.21], [1.53, 8.06, 12.05], [2.5, 11.96, 12.46], [-0.12, 11.69, 12.8], [4.03, 8.1, 13.76], [3.33, 10.89, 14.73], [0.72, 10.61, 15.07], [-0.1, 8.13, 15.48], [-0.24, 11.75, 17.26], [5.57, 9.26, 17.67], [2.96, 8.99, 18.01], [2.26, 11.78, 18.98], [-0.22, 8.19, 19.94], [3.79, 7.91, 20.28], [4.75, 11.81, 20.7], [2.83, 9.05, 22.47], [2.02, 6.57, 22.89], [1.18, 12.68, 23.22], [5.33, 9.08, 24.19], [4.63, 11.87, 25.16], [2.02, 11.6, 25.49], [1.2, 9.12, 25.91], [1.12, 12.73, 27.69], [0.37, 10.24, 28.16], [4.36, 9.93, 28.24], [1.67, 6.14, 29.2], [1.22, 9.11, 30.41], [4.09, 9.15, 30.79], [4.39, 6.35, 30.91], [0.38, 17.25, 6.55], [-0.76, 15.52, 7.99], [3.47, 14.56, 7.54], [2.56, 17.33, 8.35], [0.25, 13.72, 9.58], [4.27, 13.39, 9.8], [5.24, 17.32, 10.21], [3.31, 14.45, 12.05], [4.27, 18.35, 12.46], [1.66, 18.07, 12.8], [-0.82, 14.48, 13.76], [5.11, 17.27, 14.73], [2.5, 17.0, 15.07], [1.68, 14.51, 15.48], [1.53, 18.13, 17.26], [0.72, 15.65, 17.67], [4.73, 15.38, 18.01], [4.03, 18.16, 18.98], [1.55, 14.57, 19.94], [5.57, 14.3, 20.28], [-0.1, 18.2, 20.7], [4.61, 15.43, 22.47], [3.79, 12.95, 22.89], [2.96, 19.06, 23.22], [0.48, 15.46, 24.19], [-0.22, 18.25, 25.16], [3.79, 17.98, 25.49], [2.98, 15.5, 25.91], [4.06, 0.02, 27.63], [1.97, 16.71, 28.03], [-0.65, 16.49, 28.38], [3.66, 12.54, 29.29], [2.92, 15.45, 30.17], [0.19, 15.0, 30.38], [-0.46, 12.53, 31.16], [2.42, 2.34, 43.85], [5.84, 1.68, 43.44], [3.02, 4.75, 42.91], [3.52, 0.16, 42.86], [-0.12, 17.78, 43.02], [3.42, 7.2, 42.15], [5.44, 4.46, 42.12], [1.06, 5.87, 41.85], [1.39, 0.98, 41.74], [4.41, 18.84, 41.67], [1.96, 3.45, 40.98], [5.8, 6.99, 40.74], [6.13, 2.19, 40.67], [3.71, 0.95, 40.31], [-0.01, 4.74, 39.72], [4.3, 3.45, 39.6], [3.33, 17.72, 39.53], [-0.82, 19.01, 39.48], [1.62, 6.87, 39.4], [4.57, 5.84, 38.45], [2.26, 4.39, 38.45], [1.47, 18.75, 38.15], [-0.13, 2.77, 38.0], [3.26, 2.24, 37.34], [0.33, 5.3, 37.17], [0.88, 0.64, 36.88], [3.87, 18.39, 36.94], [0.22, 17.31, 36.0], [2.61, 5.01, 35.77], [5.07, 6.33, 35.92], [5.47, 1.68, 35.81], [3.1, 0.32, 35.6], [6.12, 4.09, 34.82], [2.67, 17.21, 34.73], [3.62, 2.8, 34.58], [1.09, 1.53, 34.28], [4.1, 5.27, 33.6], [1.8, 3.87, 33.3], [0.81, 18.31, 33.49], [4.61, 0.57, 33.41], [5.64, 7.54, 33.6], [1.88, 6.35, 32.56], [6.28, 4.91, 32.26], [0.2, 0.04, 32.19], [1.77, 11.91, 43.85], [5.19, 11.26, 43.44], [2.37, 14.32, 42.91], [2.87, 9.73, 42.86], [0.53, 8.21, 43.02], [2.77, 16.78, 42.15], [4.79, 14.03, 42.12], [0.41, 15.45, 41.85], [0.74, 10.55, 41.74], [5.05, 9.26, 41.67], [1.31, 13.02, 40.98], [5.16, 16.57, 40.74], [5.48, 11.77, 40.67], [3.06, 10.52, 40.31], [-0.66, 14.31, 39.72], [3.65, 13.02, 39.6], [3.98, 8.15, 39.53], [-0.17, 9.44, 39.48], [0.97, 16.45, 39.4], [3.92, 15.41, 38.45], [1.61, 13.96, 38.45], [2.12, 9.18, 38.15], [-0.78, 12.35, 38.0], [2.58, 11.78, 37.38], [-0.3, 14.96, 37.23], [0.2, 10.18, 36.9], [4.51, 8.72, 36.93], [0.9, 7.67, 36.13], [2.02, 14.69, 35.95], [4.47, 16.02, 35.94], [4.79, 11.16, 35.82], [2.43, 9.81, 35.68], [5.42, 13.63, 35.04], [3.24, 7.57, 34.72], [2.95, 12.38, 34.72], [0.46, 11.07, 34.33], [3.44, 14.75, 33.8], [1.08, 13.49, 33.63], [1.41, 8.72, 33.52], [3.76, 10.21, 33.42], [4.96, 16.94, 33.41], [1.39, 15.92, 32.74], [-0.97, 14.6, 32.56], [-0.53, 9.81, 32.21]], "relaxed_positions_A": [[3.45, 4.49, 6.55], [2.31, 2.76, 7.99], [-0.08, 1.8, 7.54], [5.63, 4.57, 8.35], [3.33, 0.95, 9.58], [0.71, 0.62, 9.8], [1.69, 4.56, 10.21], [6.38, 1.68, 12.05], [0.72, 5.58, 12.46], [4.73, 5.31, 12.8], [2.26, 1.71, 13.76], [1.55, 4.5, 14.73], [5.57, 4.23, 15.07], [4.75, 1.75, 15.48], [4.61, 5.36, 17.26], [3.79, 2.88, 17.67], [1.18, 2.61, 18.01], [0.48, 5.4, 18.98], [4.63, 1.8, 19.94], [2.02, 1.53, 20.28], [2.98, 5.43, 20.7], [1.05, 2.67, 22.47], [0.24, 0.18, 22.89], [6.03, 6.29, 23.22], [3.55, 2.7, 24.19], [2.85, 5.49, 25.16], [0.24, 5.22, 25.49], [6.05, 2.73, 25.91], [5.8, 6.31, 27.65], [4.99, 3.8, 28.14], [2.37, 3.46, 28.56], [6.53, 0.1, 29.59], [5.73, 2.89, 30.57], [2.94, 2.87, 31.38], [2.58, 0.11, 31.07], [5.23, 10.87, 6.55], [4.09, 9.14, 7.99], [1.7, 8.18, 7.54], [0.78, 10.95, 8.35], [5.1, 7.33, 9.58], [2.49, 7.0, 9.8], [3.46, 10.94, 10.21], [1.53, 8.06, 12.05], [2.5, 11.96, 12.46], [-0.12, 11.69, 12.8], [4.03, 8.1, 13.76], [3.33, 10.89, 14.73], [0.72, 10.61, 15.07], [-0.1, 8.13, 15.48], [-0.24, 11.75, 17.26], [5.57, 9.26, 17.67], [2.96, 8.99, 18.01], [2.26, 11.78, 18.98], [-0.22, 8.19, 19.94], [3.79, 7.91, 20.28], [4.75, 11.81, 20.7], [2.83, 9.05, 22.47], [2.02, 6.57, 22.89], [1.18, 12.68, 23.22], [5.33, 9.08, 24.19], [4.63, 11.87, 25.16], [2.02, 11.6, 25.49], [1.2, 9.12, 25.91], [1.05, 12.72, 27.66], [0.35, 10.23, 28.16], [4.35, 9.88, 28.28], [1.72, 6.15, 29.21], [1.26, 9.15, 30.42], [4.16, 9.08, 30.82], [4.43, 6.29, 30.92], [0.38, 17.25, 6.55], [-0.76, 15.52, 7.99], [3.47, 14.56, 7.54], [2.56, 17.33, 8.35], [0.25, 13.72, 9.58], [4.27, 13.39, 9.8], [5.24, 17.32, 10.21], [3.31, 14.45, 12.05], [4.27, 18.35, 12.46], [1.66, 18.07, 12.8], [-0.82, 14.48, 13.76], [5.11, 17.27, 14.73], [2.5, 17.0, 15.07], [1.68, 14.51, 15.48], [1.53, 18.13, 17.26], [0.72, 15.65, 17.67], [4.73, 15.38, 18.01], [4.03, 18.16, 18.98], [1.55, 14.57, 19.94], [5.57, 14.3, 20.28], [-0.1, 18.2, 20.7], [4.61, 15.43, 22.47], [3.79, 12.95, 22.89], [2.96, 19.06, 23.22], [0.48, 15.46, 24.19], [-0.22, 18.25, 25.16], [3.79, 17.98, 25.49], [2.98, 15.5, 25.91], [4.03, 0.01, 27.61], [1.93, 16.7, 28.02], [-0.68, 16.46, 28.37], [3.63, 12.53, 29.29], [2.9, 15.44, 30.15], [0.16, 15.04, 30.41], [-0.56, 12.53, 31.1], [2.45, 2.38, 43.89], [5.88, 1.72, 43.48], [3.06, 4.78, 42.95], [3.56, 0.19, 42.9], [-0.08, 17.82, 43.06], [3.45, 7.24, 42.19], [5.47, 4.5, 42.16], [1.1, 5.91, 41.89], [1.42, 1.01, 41.78], [4.44, 18.87, 41.71], [2.0, 3.48, 41.02], [5.84, 7.03, 40.78], [6.16, 2.23, 40.71], [3.75, 0.99, 40.35], [0.03, 4.78, 39.76], [4.33, 3.49, 39.64], [3.37, 17.76, 39.58], [-0.79, 19.05, 39.52], [1.66, 6.91, 39.44], [4.6, 5.88, 38.49], [2.3, 4.43, 38.49], [1.51, 18.79, 38.2], [-0.09, 2.81, 38.04], [3.27, 2.27, 37.37], [0.36, 5.32, 37.18], [0.9, 0.67, 36.92], [3.9, 18.41, 36.97], [0.24, 17.32, 36.04], [2.65, 5.05, 35.79], [5.1, 6.39, 35.94], [5.48, 1.7, 35.88], [3.1, 0.33, 35.63], [6.12, 4.11, 34.86], [2.7, 17.25, 34.78], [3.64, 2.81, 34.64], [1.08, 1.54, 34.33], [4.13, 5.3, 33.62], [1.84, 3.88, 33.33], [0.83, 18.32, 33.53], [4.62, 0.58, 33.47], [5.68, 7.57, 33.61], [1.88, 6.36, 32.58], [6.31, 4.9, 32.33], [0.22, 0.06, 32.21], [1.81, 11.95, 43.89], [5.23, 11.29, 43.48], [2.41, 14.36, 42.95], [2.91, 9.77, 42.9], [0.57, 8.25, 43.06], [2.8, 16.81, 42.19], [4.83, 14.07, 42.16], [0.45, 15.48, 41.89], [0.77, 10.59, 41.78], [5.09, 9.3, 41.71], [1.35, 13.06, 41.02], [5.19, 16.6, 40.78], [5.52, 11.81, 40.71], [3.1, 10.56, 40.35], [-0.62, 14.35, 39.76], [3.69, 13.06, 39.64], [4.02, 8.19, 39.58], [-0.14, 9.47, 39.52], [1.01, 16.48, 39.44], [3.96, 15.45, 38.49], [1.65, 14.0, 38.49], [2.15, 9.22, 38.2], [-0.74, 12.39, 38.04], [2.61, 11.81, 37.4], [-0.28, 14.97, 37.25], [0.24, 10.22, 36.93], [4.56, 8.77, 36.96], [0.93, 7.69, 36.16], [2.07, 14.74, 35.99], [4.49, 16.04, 35.98], [4.82, 11.19, 35.86], [2.46, 9.82, 35.71], [5.47, 13.65, 35.07], [3.29, 7.61, 34.73], [3.0, 12.41, 34.76], [0.48, 11.08, 34.36], [3.48, 14.74, 33.8], [1.15, 13.53, 33.71], [1.45, 8.74, 33.56], [3.78, 10.24, 33.42], [4.98, 16.94, 33.42], [1.43, 15.94, 32.76], [-0.89, 14.58, 32.6], [-0.5, 9.85, 32.21]], "largest_force_eV_per_A": 0.074}, "notes_on_the_results": {"warnings": ["Alone, the slab of Cu₆Sn₅ has rearranged, moving an atom of Cu by 3.2 Å. Its bare levels are that slab's, and the work is measured against it.", "The joined cell is the search's own, and wasn't started again from the lower bare film, so it may not be the lowest. A lower one would have a higher work, and could have another line-up and dipole.", "The comparison with measurements had each search's own bare slabs and joined cell, so it doesn't test a work that is found this way.", "The comparison with measurements had no search of the whole zone, and took every spin–orbit shift from r²SCAN, so it doesn't test how the edges of Ga₂Te₅ are found here."]}, "run_times": ["structure search with the learned potential PET-MAD and D3 (193 atoms): 481 s on 16 vCPUs (AMD EPYC).", "r²SCAN+rVV10 potentials and edges of a bulk crystal in our DFT code (7 atoms): 7 s on 16 vCPUs (Intel Xeon).", "HSE06 band edges of a bulk crystal in our DFT code (7 atoms): 8 s on 16 vCPUs (AMD EPYC).", "r²SCAN+rVV10 relaxation of a slab in our DFT code, 3 runs (193 atoms): 913 to 1,275 s each on 60 vCPUs (AMD EPYC).", "r²SCAN+rVV10 single point of a slab in our DFT code, 3 runs (193 atoms): 346 to 491 s each on 60 vCPUs (AMD EPYC).", "r²SCAN+rVV10 relaxation of a slab in our DFT code, 4 runs (88 to 105 atoms): 186 to 285 s each on 16 vCPUs (AMD EPYC, Intel Xeon).", "r²SCAN+rVV10 single point of a slab in our DFT code, 4 runs (88 to 105 atoms): 135 to 237 s each on 16 vCPUs (AMD EPYC, Intel Xeon).", "r²SCAN+rVV10 relaxation of the film that starts from the table's slab in our DFT code (88 atoms): 607 s on 16 vCPUs (Intel Xeon).", "r²SCAN+rVV10 single point of the film that starts from the table's slab in our DFT code (88 atoms): 307 s on 16 vCPUs (Intel Xeon).", "HSE06 band edges of Ga₂Te₅, at listed points and over the zone, in our DFT code (7 atoms): 18 s on 16 vCPUs (Intel Xeon).", "HSE06 band edges of Ga₂Te₅ over the zone, without and with spin–orbit coupling, each started from r²SCAN, in our DFT code (7 atoms): 91 s on 16 vCPUs (Intel Xeon)."]}